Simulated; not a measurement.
{"formula": "MnFe3Te4", "space_group": "Cm", "property": "magnetic ground state among collinear orders", "method": {"name": "r²SCAN", "program": "dft", "known_error": "On insulators without a U in our tests, it told rightly whether a magnet has a net moment or is an antiferromagnet in 124 of 135, missed measured ordered moments by 0.4 μB on average, and gave an order to 9 of 22 that really have none. Its competing phases and elements may have used one too. Put on one zero, their energies agreed within 0.13 meV per atom in nine of ten, but about one magnetic run in fifty ended in another state."}, "notes": ["The moments are spins alone, and a site's is that within a sphere whose radius is about 0.4 of its atom's shortest bond.", "A label such as Fe1 counts that element's sites, in the structure's order.", "The values with spin–orbit coupling rest on a further run, with no atom moved and the spins started along c. All the others leave it out.", "r²SCAN's large moments can open a gap in a chalcogenide or pnictide of Fe, Co or Ni that is really a metal, as FeSe is, though a real gap may also be over twice as wide."], "caution": "Some of these results are doubtful; see the notes after them.", "structure": {"cell": {"a": 8.335, "b": 8.451, "c": 6.155, "beta": 91.94}, "sites": [["Mn", "2a", 0, 0, 0], ["Fe", "2a", 0.0187, 0, 0.5086], ["Fe", "4b", 0.2696, 0.2561, 0.0052], ["Te", "2a", 0.2694, 0, 0.2554], ["Te", "2a", 0.7511, 0, 0.2734], ["Te", "4b", 0.0135, 0.2598, 0.742]], "relaxed_in": "r²SCAN", "starting_structure": "a guess, made by putting other elements into a known structure and scaling its cell"}, "values": {"magnetic_order": "antiferromagnetic", "kind_of_order_is_decided_in_this_method": false, "net_moment_μB_per_formula_unit": 0.0, "site_moments_μB": {"Fe1": [3.23, -3.23], "Fe2": [3.28, -3.28], "Mn": [3.88, -3.88], "Te1": [0.08, -0.08]}, "with_spin_orbit": {"sizes_of_spin_moments_μB": {"Mn": 3.87, "Fe": 3.26}}, "without_it_on_the_same_k_points": {"sizes_of_spin_moments_μB": {"Mn": 3.88, "Fe": 3.26}}, "list_of_orders": [{"order": "the ground state's order (spins opposed in 2/3 of the Fe–Mn pairs at 2.97 Å and half of the Fe–Fe pairs at 4.20 Å)", "energy_meV_per_magnetic_atom": -234}, {"order": "spins opposed in half of the Fe–Mn pairs at 2.97 Å and half of the Fe–Fe pairs at 4.20 Å", "energy_meV_per_magnetic_atom": -217}, {"order": "spins opposed in 2/3 of the Fe–Mn pairs at 2.97 Å and 2/3 of the Fe–Fe pairs at 4.20 Å", "energy_meV_per_magnetic_atom": -190}, {"order": "Fe opposed to Mn (spins opposed in all of the Fe–Mn pairs at 2.97 Å and none of the Fe–Fe pairs at 4.20 Å)", "energy_meV_per_magnetic_atom": -109}, {"order": "parallel spins", "energy_meV_per_magnetic_atom": 0}]}, "ground_state": {"method": "r²SCAN", "program": "dft", "energy_above_hull_meV_per_atom": 102}, "notes_on_the_results": {"notes": ["By their coarse meshes of k-points, the list's energies can be several meV off.", "The crystal's relaxation began in space group P-43m with 8 atoms in the primitive cell, and didn't keep that symmetry.", "The magnetic order is undecided, since the states that were compared may fill their orbitals differently. The values are for the one that ends lowest. Spins are parallel out to 2.82 Å, and opposed in all of the Fe1–Mn pairs at 3.03 Å and in all of the Fe2–Mn pairs at 3.12 Å. The spins form (1 0 −1) layers 1.3 Å apart, two up and two down. In the usual cubic axes of the undistorted crystal, they are (211) layers.", "This is the lowest state found from 15 collinear starts. The list's distances and energies, per Fe or Mn atom, are from rougher runs with fewer k-points, on the structure to which parallel spins first relaxed. With the two compared states relaxed and with the full k-points, this state lies 263 meV per Fe or Mn atom below parallel spins. The list leaves out further states, from −178 up.", "The starting structure's symmetry leaves electrons in a partly filled degenerate level, which this order's lower symmetry splits. Parallel spins weren't found with it split alike, so the difference between the two isn't a coupling of spins alone."]}}